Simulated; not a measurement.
{"formula": "MgRu5Al6", "space_group": "Immm", "property": "plasma frequency and Fermi velocity", "method": {"name": "r²SCAN", "program": "The DFT code and BoltzTraP2 26.3.1", "known_error": "In our tests on 28 metals, its plasma frequencies missed the measured ones by 13% in the median and were mostly too high, most of all in the magnets Fe and FeSn, at 1.7 and 2.6 times the measured."}, "notes": ["BoltzTraP2 interpolated the bands from 210 irreducible k-points. The sums over the Fermi surface are at 300 K, without spin–orbit coupling. The plasma frequency is Drude's, unscreened. All electrons are taken to have one mean free path λ, which isn't calculated. Correlations that make electrons heavier are left out."], "values": {"plasma_frequency_eV": 3.75, "rms_fermi_velocity_1e5_m_per_s": 5.89, "resistivity_times_mean_free_path_1e-16_ohm_m2": 21.7, "lowest_plasma_frequency_eV": 3.02, "highest_plasma_frequency_eV": 4.58, "resistivity_times_mean_free_path_along_best_axis_1e-16_ohm_m2": 16.7, "resistivity_times_mean_free_path_along_worst_axis_1e-16_ohm_m2": 29.4}, "structure": {"cell": {"a": 4.25, "b": 6.166, "c": 12.561}, "sites": [["Mg", "2a", 0, 0, 0], ["Ru", "2d", 0.5, 0, 0.5], ["Ru", "4i", 0, 0, 0.3296], ["Ru", "4j", 0.5, 0, 0.1496], ["Al", "4h", 0, 0.2162, 0.5], ["Al", "8l", 0, 0.2685, 0.1763]], "relaxed_in": "r²SCAN", "starting_structure": "a guess, made by putting other elements into another crystal's structure, and relaxing or resizing it with learned potentials"}, "ground_state": {"method": "r²SCAN", "program": "dft", "energy_above_hull_meV_per_atom": 0, "magnetic_order": "none"}, "notes_on_the_results": {"notes": ["The plasma frequency is 4.58 eV along a, 3.48 along b and 3.02 along c, with a root mean square of 3.75. On their own k-mesh, these sums have 0.21 states per eV and atom at the Fermi level.", "The resistivity times λ is 16.7 × 10⁻¹⁶ Ω m² along a, 22.5 along b and 29.4 along c, with a harmonic mean of 21.7."]}, "run_times": {"this_property": ["r²SCAN single point with band energies, 3 runs (12 atoms, 320 k-points): from 7 s (bands at 93 k-points) to 14 s (bands at 320 k-points) on 16 vCPUs (AMD EPYC), summing to 33 s.", "BoltzTraP2, band interpolation and Boltzmann transport, 2 runs (12 atoms): 4 s (5 bands, 93 irreducible k-points) and 5 s (6 bands, 210 irreducible k-points) on 4 vCPUs (AMD EPYC).", "Together these used 9.4 vCPU-minutes."]}}